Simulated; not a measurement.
{"formula": "CeRh2Sn", "space_group": "Amm2", "property": "Bader charges", "method": {"name": "r²SCAN, with Bader's analysis of the density", "program": "our DFT code", "known_error": "In our tests on over 100 crystals, our DFT code's and VASP's mean charges of an element differed by 0.01 e in the median, and by about 0.3 e at most, in perchlorates, where our DFT code's match a calculation with all the electrons."}, "notes": ["Sites are numbered by element in the order of the structure's list, and are given only where an element's atoms differ by 0.05 e or more.", "A Bader charge is not an oxidation state: in a salt it's usually smaller, and in an alloy it also counts how the atoms share the space.", "Our own script averages the atoms' charges, and gives any maximum of the density on a bond between two like atoms of a non-metal or metalloid to those atoms.", "Electrons between the atoms, as in an electride, count as an atom's unless the density has a maximum there.", "The values leave out spin–orbit coupling.", "The remaining notes are on the crystal's structure and ground state.", "r²SCAN leaves the 4f electron of trivalent Ce at the Fermi level, which can make an insulator a metal. A partly filled 4f shell has several states in r²SCAN, and a calculation can end in one that is up to 0.1 eV per atom above the lowest."], "values": {"mean_charges_e": {"Ce": 1.39, "Rh": -0.83, "Sn": 0.27}, "charges_of_unlike_sites_e": {"Rh1": -0.74, "Rh2": -0.92}, "mean_basin_volumes_Å3": {"Ce": 18.4, "Rh": 19.3, "Sn": 20.1}}, "structure": {"cell": {"a": 4.208, "b": 3.72, "c": 9.866}, "sites": [["Ce", "2a", 0, 0, 0], ["Rh", "2a", 0, 0, 0.2567], ["Rh", "2b", 0.5, 0, 0.4379], ["Sn", "2b", 0.5, 0, 0.7135]], "relaxed_in": "r²SCAN", "starting_structure": "a guess, made by putting other elements into another crystal's structure, and relaxing or resizing it with learned potentials"}, "ground_state": {"method": "r²SCAN", "program": "our DFT code", "energy_above_hull_meV_per_atom": 0, "magnetic_order": "none"}, "run_times": {"this_property": ["Our DFT code, r²SCAN single point with Bader charges (4 atoms, 2,880 k-points): 75 s on 4 vCPUs (AMD EPYC)."]}}